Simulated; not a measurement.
{"formula": "Ta3Se2", "space_group": "Aem2", "property": "orbital make-up of the electronic states", "method": {"name": "r²SCAN+rVV10, with Löwdin's projections of the states", "program": "our DFT code", "known_error": "In our tests on 61 crystals, our DFT code and VASP agreed within 0.05 eV on a centre and 1 point on a share nine times in ten, but another choice of orbitals often changes a share by 10 to 60% of itself, and typically moves a centre by 0.1 eV, or by 0.3 for an early metal's d and 0.7 for a metal's p."}, "notes": ["Our DFT code projects the states on free atoms' orbitals, made orthogonal by Löwdin's method, and our own script averages over energy, so counts and shares are approximate.", "A shell's centre is the mean energy of the middle 80% of its filled states, over all its element's atoms, and its marks are the means around their 10% and 90% points. Its count includes its share of the bonds, so a formally empty shell has one too.", "Energies are from the valence-band top, and states are counted down to −17 eV. A shell may have gaps between its marks, so its centre is a mean and needn't be a level. Weight in a distant band can pull a mark far out, and the centre too.", "The shares of the highest filled and the lowest empty state are means over any states that are degenerate with them. Those within 0.3 eV can differ, since a flatter band nearby can outweigh that state.", "The rest of the states lies in shells that aren't named, such as most elements' outer s, or in no orbital, as between the atoms. Most metals' empty p shells aren't projected on, so their neighbours' counts and shares take in part of that weight.", "These states are calculated without spin–orbit coupling, which would split Se 4p and Ta 5d, and could mix or swap the make-up of the band edges.", "The remaining notes are on the crystal's structure and ground state.", "The ground state's band edges weren't searched for again with spin–orbit coupling, so its gap with that may be too wide. The ground state's two gaps alone don't show whether spin–orbit coupling has inverted the bands."], "caution": "The crystal's structure or ground state is in some doubt; see the notes after the results.", "structure": {"cell": {"a": 7.687, "b": 18.006, "c": 5.716}, "sites": [["Ta", "4c", 0.004, 0.25, 0], ["Ta", "4c", 0.337, 0.25, 0.264], ["Ta", "8d", 0.1008, 0.1157, 0.2526], ["Ta", "8d", 0.2738, 0.172, 0.7477], ["Se", "8d", 0.1741, 0.0423, 0.876], ["Se", "8d", 0.4182, 0.1159, 0.3782]], "relaxed_in": "r²SCAN+rVV10", "starting_structure": "a guess, made by putting other elements into another crystal's structure, and relaxing or resizing it with learned potentials"}, "values": {"filled_shells": {"Ta 5d": {"electrons_per_atom": 4.0, "centre_eV": -2.57, "lower_mark_eV": -6.0, "upper_mark_eV": -0.8}, "Se 4p": {"electrons_per_atom": 4.4, "centre_eV": -4.3, "lower_mark_eV": -6.5, "upper_mark_eV": -1.6}}, "shares_within_0.3_eV_of_the_valence_band_top_percent": {"Ta 5d": 84, "Se 4p": 12, "the rest": 4}, "shares_within_0.3_eV_of_the_conduction_band_bottom_percent": {"Ta 5d": 84, "Se 4p": 8, "the rest": 8}, "shares_of_the_highest_filled_state_percent": {"Ta 5d": 85, "Se 4p": 10, "the rest": 4}, "shares_of_the_lowest_empty_state_percent": {"Ta 5d": 88, "Se 4p": 5, "the rest": 7}}, "ground_state": {"method": "r²SCAN+rVV10", "program": "our DFT code", "energy_above_hull_meV_per_atom": 0, "magnetic_order": "none"}, "notes_on_the_results": {"notes": ["The remaining notes are on the crystal's structure and ground state.", "The crystal's relaxation moved far from the starting structure.", "The crystal's strongest bonds, judged by their lengths, formed layers before its relaxation, and now form a three-dimensional network.", "In r²SCAN+rVV10, a gap as narrow as this crystal's is often half the real one, or less."]}, "run_times": {"this_property": ["Our DFT code, r²SCAN+rVV10 single point with density of states (20 atoms, 144 k-points, 800-point k-mesh for the density of states): 3.0 min on 16 vCPUs (AMD EPYC)."]}}